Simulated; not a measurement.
{"film": "RuSi", "space_group": "Pm-3m (221)", "method": "Exact exchange with the random phase approximation (RPA) on PBEsol's orbitals, in our DFT code, on rev-vdW-DF2's structures, with a screening cutoff of 400 eV whose convergence wasn't tested. Fermi–Dirac smearing of 0.1 eV is roughly taken out by the mean of the energy and the free energy, which wasn't tested against narrower widths. The RPA's values haven't been checked against measurements. The functionals beside it: Plane-wave PAW DFT in our DFT code, with no Hubbard U or spin–orbit coupling. rev-vdW-DF2 made the structures, and the other functionals are single points on those. Each energy had a search for lower electronic states, and is extrapolated to no smearing. optB88-vdW is close kin to rev-vdW-DF2, so their agreement shows little, and RPBE has no dispersion, which leaves layered and molecular crystals strained or unbound. VASP repeats three of the functionals on the same structures and meshes, at 600 eV, with its GW datasets for the transition metals, as the lower of runs with and without spin.", "static_energy_of_formation_from_the_solid_elements_in_eV_an_atom": {"by_mesh": [{"k_meshes": {"RuSi": "7×7×7", "Ru": "9×9×5", "Si": "7×7×7"}, "RPA": -0.61}, {"k_meshes": {"RuSi": "9×9×9", "Ru": "12×12×7", "Si": "9×9×9"}, "RPA": -0.612}, {"k_meshes": {"RuSi": "11×11×11", "Ru": "14×14×8", "Si": "11×11×11"}, "RPA": -0.612}], "functionals": {"rev-vdW-DF2": -0.578, "r²SCAN+rVV10": -0.662, "optB88-vdW": -0.477, "RPBE": -0.604}, "functionals_in_VASP": {"rev-vdW-DF2": -0.595, "r²SCAN+rVV10": -0.656, "optB88-vdW": -0.48}}, "VASP's_as_a_percentage_of_dft's": {"rev-vdW-DF2": 102.9, "r²SCAN+rVV10": 99.1, "optB88-vdW": 100.6}, "functionals_as_percentages_of_the_RPA_on_its_finest_mesh": {"rev-vdW-DF2": 94, "r²SCAN+rVV10": 108, "optB88-vdW": 78, "RPBE": 99}, "structure_in_rev-vdW-DF2": {"cell": {"a_Å": 2.931, "b_Å": 2.931, "c_Å": 2.931, "alpha": 90.0, "beta": 90.0, "gamma": 90.0}, "fractional_positions": "Si 0.5000 0.5000 0.5000; Ru 0.0000 0.0000 0.0000"}, "run_times": ["the RPA on PBEsol's orbitals, in our DFT code, 6 runs (2 atoms): 10 to 13 s each on one H200.", "the RPA on PBEsol's orbitals, in our DFT code, 3 runs (2 atoms): 8 to 10 s each on one H100."]}